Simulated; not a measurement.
{"formula": "Y2Ag2Si3", "space_group": "Cmcm", "property": "Bader charges", "method": {"name": "r²SCAN, with Bader's analysis of the density", "program": "our DFT code", "known_error": "In our tests on over 100 crystals, our DFT code's and VASP's mean charges of an element differed by 0.01 e in the median, and by about 0.3 e at most, in perchlorates, where our DFT code's match a calculation with all the electrons."}, "notes": ["Sites are numbered by element in the order of the structure's list, and are given only where an element's atoms differ by 0.05 e or more.", "A Bader charge is not an oxidation state: in a salt it's usually smaller, and in an alloy it also counts how the atoms share the space.", "Our own script averages the atoms' charges, and gives any maximum of the density on a bond between two like atoms of a non-metal or metalloid to those atoms.", "Electrons between the atoms, as in an electride, count as an atom's unless the density has a maximum there."], "values": {"mean_charges_e": {"Y": 1.65, "Ag": -0.49, "Si": -0.78}, "charges_of_unlike_sites_e": {"Si1": -0.48, "Si2": -0.93}, "mean_basin_volumes_Å3": {"Y": 15.9, "Ag": 19.4, "Si": 21.2}}, "structure": {"cell": {"a": 4.279, "b": 18.066, "c": 6.945}, "sites": [["Y", "4c", 0, 0.0517, 0.25], ["Y", "4c", 0, 0.8474, 0.25], ["Ag", "8f", 0, 0.3124, 0.5522], ["Si", "4c", 0, 0.2222, 0.25], ["Si", "8f", 0, 0.4429, 0.0772]], "relaxed_in": "r²SCAN", "starting_structure": "a guess, made by putting other elements into another crystal's structure, and relaxing or resizing it with learned potentials"}, "ground_state": {"method": "r²SCAN", "program": "our DFT code", "energy_above_hull_meV_per_atom": 0, "magnetic_order": "none"}, "run_times": {"this_property": ["Our DFT code, r²SCAN single point with Bader charges (14 atoms, 360 k-points): 16 s on 16 vCPUs (AMD EPYC)."]}}